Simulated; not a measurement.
{"property": "how strain changes a point defect's energies", "host": "wurtzite GaN", "formula": "GaN", "defect": "Ca on a site of Ga paired with P on a site of N", "symbol": "Ca_Ga–P_N", "method": "Plane-wave PAW DFT, in a supercell of 300 sites with one k-point at Γ, Gaussian smearing of 0.01 eV and no symmetry, at 0 K and without vibrations, dispersion or spin–orbit coupling. Each charge starts from its own lowest site, structure and spin, which a search of many sites, rebonded shapes and random moves had found in r²SCAN and HSE06, without strain and with an older build. HSE06 relaxed the atoms to 0.005 eV/Å without strain, and to 0.01 at each strain of the series. DD-r²SCAN and r²SCAN each moved the atoms again, without strain. Each method has its own lattice and elastic constants, and its cutoff's middle is 510 eV in HSE06, 570 eV in DD-r²SCAN and 570 eV in r²SCAN. DD-r²SCAN is a dielectric-dependent global hybrid on r²SCAN, whose 18.4% of exact exchange is the inverse of r²SCAN's optical permittivity. G₀W₀ gives only the slope of the host's gap, on r²SCAN's orbitals and lattice and among 6×6×2 k-points, and warned that its gap or screening isn't converged. Each relaxed cell was searched for lower electronic states, with an open shell's net spin held. A strained one starts from the unstrained structure and magnetic order, so another form may come lower under strain. Dipoles come from the stress less the perfect supercell's, averaged over the defect's own symmetry. Charged formation energies have Kumagai and Oba's correction, with r²SCAN's static permittivity and its slope in the strain. Their dipoles take the band edge's own slope, in place of the program's estimated offset.", "known_error": "Against measurements, and as a share of their mean size, HSE06 missed the volumes of 12 dopants in Si, Ge, GaAs and diamond by 20% on average, the pressure shifts of 16 levels in Si, Ge, GaAs and InP by 19%, and the traceless dipoles of 6 defects in Si and diamond by 26%, with every clear sign right. Most of those levels' shifts are largely the band's own. No other host was checked, and so no oxide or nitride.", "definitions": "Strain and stress are positive in tension. The conventional cell's a lies along x and its b in the plane of x and y, and tensors are listed as xx, yy, zz, yz, xz and xy. The elastic dipole is minus the formation energy's slope in the strain, with the atoms' chemical potentials fixed. The relaxation volume is that energy's slope in the pressure, where 1 Å³ is 6.24 meV/GPa. It's the crystal's change of volume at a fixed number of sites. An atom's listed neighbours are only its nearest, and may leave out bonds that are over about a tenth longer. A charged defect's values depend on where its electrons go, and have the Fermi level tied to the valence band's top unless they name the conduction band. Where a strain splits either edge, dipoles and slopes take its mean, while the series takes the highest valence state and the lowest conduction one. Under biaxial strain the crystal is a film on the named plane with a free face, and under uniaxial stress a bar along the named direction with free sides, both by linear elasticity. Slopes are for the printed orientation under each equivalent plane or direction. The series takes at each sign the one that lowers the energy most, as if the defect could turn. Each charge is oriented and turned by itself, so the difference of two charges' printed slopes needn't be a level's. The values hold only for the printed form and its copies under the host's symmetry. Any form on an unlike site or along an unlike bond (basal instead of along c, or the reverse) wasn't strained, though it can lie close in energy and have slopes of the other sign.", "notes": ["At the charge -1: In the search this pair lay above its separated parts at every Fermi level, so it isn't bound, and would last only while they can't move.", "By the search it can also take the charge +5, at which it wasn't strained."], "host_crystal": {"space_group": "P6_3mc", "a_b_c_Å": {"HSE06": [3.185, 3.185, 5.178], "DD-r²SCAN": [3.171, 3.171, 5.157], "r²SCAN": [3.184, 3.184, 5.184]}, "volume_per_atom_Å3": {"HSE06": 11.37, "DD-r²SCAN": 11.23, "r²SCAN": 11.38}, "bulk_modulus_GPa": {"HSE06": 199, "DD-r²SCAN": 209, "r²SCAN": 196}, "elastic_constants_in_HSE06_GPa": {"C11": 368, "C12": 134, "C13": 96, "C33": 402, "C44": 101, "C66": 117}, "band_gap_eV": {"HSE06": 3.22, "DD-r²SCAN": 3.81, "r²SCAN": 2.37}, "gap_under_pressure_meV_per_GPa": {"HSE06": 38.6, "DD-r²SCAN": 37.6, "r²SCAN": 35.7, "G₀W₀": 46.2}, "dipole_to_add_per_unit_charge_for_the_conduction_band_in_HSE06_eV": [5.9, 5.9, 11.2, 0.0, 0.0, 0.0]}, "states": [{"charge": 1, "net_spin_μB": 0, "structure_in_HSE06": {"point_group_within_0.1_Å": "1", "in_words": "One Ca has 3 N at 2.21 to 2.25 Å, 1 P at 2.65 Å and 2 Ga at 3.17 Å, and lies 0.21 Å from a site of Ga, which in the perfect crystal has 4 neighbours at a mean 1.95 Å. One P lies between the sites, with 1 N at 1.80 Å and 3 Ga at 2.17 to 2.29 Å. A site of N, which in the perfect crystal has 4 neighbours at a mean 1.95 Å, is empty, with 1 Ca at 1.75 Å and 3 Ga at 2.27 to 2.41 Å from its middle. The host's other largest moves are Ga by 0.57 Å, N by 0.56 Å, Ga by 0.36 Å and Ga by 0.33 Å.", "nearest_atoms_Å": ["Ca -1.26 0.64 0.40", "P 1.06 -0.45 -0.29", "N 2.86 -0.36 -0.22", "Ga 1.94 1.18 0.84", "N -1.36 2.77 -0.17", "N -3.17 -0.31 -0.18", "N -1.37 0.71 2.64", "Ga 0.24 -2.33 0.66", "Ga 0.24 -0.20 -2.41", "Ga -1.39 2.63 -2.07", "Ga -3.04 -0.23 -2.08"]}, "Bader_charges_and_volumes_in_HSE06": "Ca +1.45 e and 11.8 Å³; P -0.28 e and 17.4 Å³; the perfect host's Ga +1.69 e and 9.1 Å³; the perfect host's N -1.69 e and 13.7 Å³", "elastic_dipole_eV": {"HSE06": [20.4, 38.4, 31.2, 0.5, 1.6, 2.9], "DD-r²SCAN": [21.1, 39.7, 32.1, 0.6, 1.4, 2.7], "r²SCAN": [20.2, 38.2, 30.8, 0.6, 1.3, 2.5]}, "relaxation_volume_Å3": {"HSE06": 24.2, "DD-r²SCAN": 23.8, "r²SCAN": 24.3}, "relaxation_volume_with_the_Fermi_level_at_the_conduction_band_Å3": {"HSE06": 30.3, "DD-r²SCAN": 29.8, "r²SCAN": 30.0}, "slopes_of_the_formation_energy": {"meV_per_%_of_biaxial_strain": {"(0 0 1)": {"HSE06": -438, "DD-r²SCAN": -452, "r²SCAN": -439}}, "meV_per_%_of_strain_under_uniaxial_stress": {"[1 0 0]": {"HSE06": -30, "DD-r²SCAN": -29, "r²SCAN": -29}, "[1 1 0]": {"HSE06": -241, "DD-r²SCAN": -244, "r²SCAN": -236}, "[0 1 0]": {"HSE06": -176, "DD-r²SCAN": -183, "r²SCAN": -179}}}}, {"charge": 0, "net_spin_μB": 1, "structure_in_HSE06": {"point_group_within_0.04_Å": "3m", "in_words": "One Ca has 3 N at 2.18 Å, 1 N at 2.57 Å, 1 P at 2.61 Å and 3 Ga at 2.87 Å, and lies 0.54 Å from a site of Ga, which in the perfect crystal has 4 neighbours at a mean 1.95 Å. One P has 3 Ga at 2.22 Å and 1 Ca at 2.61 Å, and lies on a site of N, which in the perfect crystal has 4 neighbours at a mean 1.95 Å. The host's other largest moves are N by 0.35 Å, N by 0.35 Å, N by 0.35 Å and Ga by 0.32 Å. The largest moments, in μB, are 0.54 on P and 0.10 on Ca.", "nearest_atoms_Å": ["Ca 0.00 0.00 -1.30", "P 0.00 0.00 1.31", "N 1.88 -1.09 -1.50", "N 0.00 2.17 -1.50", "N -1.88 -1.09 -1.50", "Ga 1.86 -1.07 1.88", "Ga 0.00 2.15 1.88", "Ga -1.86 -1.07 1.88", "N 0.00 0.00 -3.88", "Ga 1.70 -0.98 -3.40", "Ga 0.00 1.96 -3.40", "Ga -1.70 -0.98 -3.40"]}, "Bader_charges_and_volumes_in_HSE06": "Ca +1.41 e and 11.1 Å³; P -0.91 e and 22.1 Å³", "elastic_dipole_eV": {"HSE06": [36.3, 36.3, 18.4, 0.0, 0.0, 0.0], "DD-r²SCAN": [37.8, 37.8, 19.2, 0.0, 0.0, 0.0], "r²SCAN": [36.0, 36.0, 17.8, 0.0, 0.0, 0.0]}, "relaxation_volume_Å3": {"HSE06": 24.4, "DD-r²SCAN": 24.2, "r²SCAN": 24.4}, "slopes_of_the_formation_energy": {"meV_per_%_of_biaxial_strain": {"(0 0 1)": {"HSE06": -638, "DD-r²SCAN": -662, "r²SCAN": -635}}, "meV_per_%_of_strain_under_uniaxial_stress": {"[1 0 0], [1 1 0], [0 1 0]": {"HSE06": -217, "DD-r²SCAN": -223, "r²SCAN": -215}}}}, {"charge": -1, "net_spin_μB": 0, "structure_in_HSE06": {"point_group_within_0.1_Å": "3m", "in_words": "One Ca has 3 N at 2.20 Å, 1 P at 2.52 Å, 1 N at 2.52 Å and 3 Ga at 2.83 Å, and lies 0.63 Å from a site of Ga, which in the perfect crystal has 4 neighbours at a mean 1.95 Å. One P has 3 Ga at 2.19 Å and 1 Ca at 2.52 Å, and lies on a site of N, which in the perfect crystal has 4 neighbours at a mean 1.95 Å. The host's other largest moves are N by 0.39 Å, N by 0.39 Å and N by 0.39 Å.", "nearest_atoms_Å": ["Ca 0.00 0.00 -1.26", "P 0.00 0.00 1.26", "Ga 1.77 -1.02 2.03", "Ga 0.00 2.05 2.03", "Ga -1.77 -1.02 2.03", "N 1.90 -1.10 -1.41", "N 0.00 2.20 -1.41", "N -1.90 -1.10 -1.41", "N 0.00 0.00 -3.78", "Ga 1.71 -0.98 -3.29", "Ga 0.00 1.97 -3.29", "Ga -1.71 -0.98 -3.29"]}, "Bader_charges_and_volumes_in_HSE06": "Ca +1.40 e and 10.8 Å³; P -1.24 e and 22.5 Å³", "elastic_dipole_eV": {"HSE06": [33.0, 33.0, 25.1, 0.0, 0.0, 0.0], "DD-r²SCAN": [34.3, 34.3, 26.2, 0.0, 0.0, 0.0], "r²SCAN": [32.3, 32.3, 24.6, 0.0, 0.0, 0.0]}, "relaxation_volume_Å3": {"HSE06": 24.4, "DD-r²SCAN": 24.2, "r²SCAN": 24.3}, "relaxation_volume_with_the_Fermi_level_at_the_conduction_band_Å3": {"HSE06": 18.2, "DD-r²SCAN": 18.2, "r²SCAN": 18.6}, "slopes_of_the_formation_energy": {"meV_per_%_of_biaxial_strain": {"(0 0 1)": {"HSE06": -540, "DD-r²SCAN": -559, "r²SCAN": -530}}, "meV_per_%_of_strain_under_uniaxial_stress": {"[1 0 0], [1 1 0], [0 1 0]": {"HSE06": -183, "DD-r²SCAN": -188, "r²SCAN": -179}}}}], "levels": [{"transition": "(+1/0)", "notes": ["These charges' lowest forms are different centres, on unlike sites, along unlike axes or with their parts exchanged. So this level and its shifts hold only if the defect can move from one to the other."], "above_the_valence_band_eV": {"HSE06": 1.07, "DD-r²SCAN": 1.12, "r²SCAN": 0.37}, "growth_of_its_distance_from_the_valence_band_meV_per_GPa": {"HSE06": 1, "DD-r²SCAN": 3, "r²SCAN": 1}, "growth_of_its_distance_from_the_conduction_band_meV_per_GPa": {"HSE06": 37, "DD-r²SCAN": 35, "r²SCAN": 35}}, {"transition": "(0/-1)", "above_the_valence_band_eV": {"HSE06": 1.1, "DD-r²SCAN": 1.35, "r²SCAN": 0.64}, "growth_of_its_distance_from_the_valence_band_meV_per_GPa": {"HSE06": 0, "DD-r²SCAN": 0, "r²SCAN": -1}, "growth_of_its_distance_from_the_conduction_band_meV_per_GPa": {"HSE06": 38, "DD-r²SCAN": 37, "r²SCAN": 37}}], "agreement_of_the_methods": "Each of the defect's volumes and slopes has 3 methods. Of the 15 that aren't close to zero, they agree on every sign, and their range is a median 3% of the largest size.", "series_in_HSE06": {"hydrostatic_pressure": {"volume_change_%": [-1.5, 0.0, 1.5], "pressure_GPa": [3.09, 0.0, -2.88], "band_gap_eV": [3.341, 3.225, 3.11], "charge_+1": {"change_in_formation_energy_meV": [450, 0, -449], "the_same_at_the_conduction_band_meV": [566, 0, -564], "mean_distance_from_Ca_to_its_3_nearest_N_Å": [2.212, 2.222, 2.232], "mean_distance_from_P_to_its_1_nearest_N_Å": [1.804, 1.803, 1.804]}, "charge_0": {"change_in_formation_energy_meV": [459, 0, -450], "mean_distance_from_Ca_to_its_3_nearest_N_Å": [2.171, 2.182, 2.193], "mean_distance_from_P_to_its_3_nearest_Ga_Å": [2.215, 2.224, 2.233]}, "charge_-1": {"change_in_formation_energy_meV": [460, 0, -451], "mean_distance_from_Ca_to_its_3_nearest_N_Å": [2.19, 2.201, 2.212], "mean_distance_from_P_to_its_3_nearest_Ga_Å": [2.181, 2.189, 2.198]}, "(+1/0)_between_different_centres_above_the_valence_band_eV": [1.083, 1.073, 1.073], "(0/-1)_above_the_valence_band_eV": [1.101, 1.1, 1.099]}, "biaxial_strain_on_(0 0 1)": {"strain_%": [-2.0, -1.0, 0.0, 1.0, 2.0], "stress_GPa": [-9.77, -4.71, 0.0, 4.37, 8.4], "volume_change_per_unit_strain": 1.52, "band_gap_eV": [3.321, 3.282, 3.225, 3.094, 2.944], "rise_of_the_valence_top_beyond_its_mean_slope_meV": [15, 4, 0, 62, 137], "charge_+1": {"change_in_formation_energy_meV": [828, 428, 0, -390, -791], "the_same_at_the_conduction_band_meV": [925, 485, 0, -521, -1072], "mean_distance_from_Ca_to_its_3_nearest_N_Å": [2.198, 2.21, 2.222, 2.235, 2.248], "mean_distance_from_P_to_its_1_nearest_N_Å": [1.808, 1.805, 1.803, 1.802, 1.803]}, "charge_0": {"change_in_formation_energy_meV": [1301, 645, 0, -631, -1246], "mean_distance_from_Ca_to_its_3_nearest_N_Å": [2.15, 2.166, 2.182, 2.199, 2.217], "mean_distance_from_P_to_its_3_nearest_Ga_Å": [2.197, 2.211, 2.224, 2.237, 2.251]}, "charge_-1": {"change_in_formation_energy_meV": [1075, 539, 0, -598, -1202], "mean_distance_from_Ca_to_its_3_nearest_N_Å": [2.167, 2.184, 2.201, 2.219, 2.238], "mean_distance_from_P_to_its_3_nearest_Ga_Å": [2.171, 2.18, 2.189, 2.2, 2.21]}, "(+1/0)_between_different_centres_above_the_valence_band_eV": [1.546, 1.29, 1.073, 0.833, 0.618], "(0/-1)_above_the_valence_band_eV": [0.874, 0.994, 1.1, 1.133, 1.144], "notes": ["At -2% and -1%, the two levels of the charge 0 are in reverse order, so these forms give it no stable range there, though another of its centres might."]}, "uniaxial_stress_along_[1 0 0]_unless_another_is_named": {"strain_%": [-1.0, 0.0, 1.0], "stress_GPa": [-3.15, 0.0, 3.02], "volume_change_per_unit_strain": 0.52, "band_gap_eV": [3.206, 3.225, 3.166], "rise_of_the_valence_top_beyond_its_mean_slope_meV": [39, 0, 36], "charge_+1": {"direction": ["[1 0 0]", null, "[1 1 0]"], "change_in_formation_energy_meV": [62, 0, -214], "the_same_at_the_conduction_band_meV": [43, 0, -273], "mean_distance_from_Ca_to_its_3_nearest_N_Å": [2.217, 2.222, 2.226], "mean_distance_from_P_to_its_1_nearest_N_Å": [1.804, 1.803, 1.8]}, "charge_0": {"change_in_formation_energy_meV": [214, 0, -220], "mean_distance_from_Ca_to_its_3_nearest_N_Å": [2.176, 2.182, 2.188], "mean_distance_from_P_to_its_3_nearest_Ga_Å": [2.219, 2.224, 2.228]}, "charge_-1": {"change_in_formation_energy_meV": [141, 0, -222], "mean_distance_from_Ca_to_its_3_nearest_N_Å": [2.195, 2.201, 2.207], "mean_distance_from_P_to_its_3_nearest_Ga_Å": [2.186, 2.189, 2.193]}, "(+1/0)_between_different_centres_above_the_valence_band_eV": [1.225, 1.073, 1.067], "(0/-1)_above_the_valence_band_eV": [1.028, 1.1, 1.098], "notes": ["At -1%, the two levels of the charge 0 are in reverse order, so these forms give it no stable range there, though another of its centres might."]}}, "run_times": ["HSE06 relaxation and search for lower states of the perfect supercell, in the DFT code (300 atoms): 44 s on one H100.", "HSE06 relaxation and search for lower states, in the DFT code, 3 runs (300 atoms): 50 to 61 s each on one H100.", "HSE06 relaxations and searches for lower states under strain of the perfect supercell, in the DFT code, 4 runs (300 atoms): 83 to 145 s each on one H200.", "HSE06 relaxations and searches for lower states under strain, in the DFT code, 3 runs (300 atoms): 325 to 350 s each on one H100.", "DD-r²SCAN relaxation and search for lower states of the perfect supercell, in the DFT code (300 atoms): 58 s on one H200.", "DD-r²SCAN relaxation and search for lower states, in the DFT code, 3 runs (300 atoms): 61 to 86 s each on one H100.", "r²SCAN relaxation and search for lower states of the perfect supercell, in the DFT code (300 atoms): 103 s on 32 vCPUs (AMD EPYC).", "r²SCAN relaxation and search for lower states, in the DFT code, 3 runs (300 atoms): 138 to 246 s each on 32 vCPUs (AMD EPYC 9755)."]}